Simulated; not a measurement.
{"material": "P2₁/m HfSe₃(001) on Fd-3m Si(110)", "family": "junctions of semiconductors and insulators", "design": {"substrate": "Si", "film": "HfSe3", "fit": 1}, "method": "One abrupt interface between two stoichiometric slabs in vacuum, at 0 K, with the film strained to the substrate. Indices are on the axes of each space group's standard setting. Each crystal was relaxed beforehand in r²SCAN+rVV10 in VASP. The learned potential PET-MAD ranked its faces and endings, and with D3 chose the arrangement, and but for magnetic metals and some other magnets set the film's thinning and inner displacements and each slab's far face, which DFT holds as they are. r²SCAN+rVV10 in our DFT code (PAW, 480 eV, dipole correction) relaxed up to 6 Å on each side of the interface, and the same atoms of each slab alone, for up to three pairs of endings. The values are those of the pair with the highest work of separation less the cost of its two cuts, which is the potential's less what the bare slabs gain in DFT. Band edges are those of the unstrained bulk crystals in HSE06, plus any spin–orbit shift from r²SCAN in VASP, lined up by the atoms' potentials in each slab's middle, and followed to the interface along any field there.", "check_against_measurements": {"summary": "The valence offsets were compared with published measurements on 103 pairs, whatever face was measured, and the conduction offsets on 40, many of them derived from measured gaps. They were 0.91 and 0.93 eV off (root mean square). Half of the valence offsets were within 0.38 eV, but 19 missed by over 1 eV, and the worst by 3.9 eV. Sorted afterwards, those with a face that is said to be made neutral by a partly filled plane, or with a warning of a field, did no better than predicting no change, and those with a gap of over 6 eV were about 1.2 eV off. The work and the dipole are unchecked. About a fifth of the library was added after this comparison: most of its magnets, ordered alloys and semimetals, every crystal of over 24 atoms, and those with Pr, Nd or a noble gas.", "properties": {"valence offset": {"bar": "missed, with a mean error in a change of 0.92 eV, against a bar of 0.35 and 1.76 for predicting no change", "least_change_taken_as_resolved": "0.95 eV"}, "conduction offset": {"bar": "missed, with a mean error in a change of 0.70 eV, against a bar of 0.35 and 1.42 for predicting no change", "least_change_taken_as_resolved": "0.95 eV"}}}, "known_limit": "Our DFT code often warns that a k-mesh, which is shifted off Γ, lacks the crystal's symmetry. For 107 bulk crystals with that warning, the HSE06 gaps were within 0.1 eV of VASP's. Its effect on the slabs is untested.", "warnings": ["Nothing tests how far the two crystals would react in time, or whether this interface could be grown. Other faces, endings or oxygen contents can give very different values."], "caution": "Some of these results are doubtful; see the notes after them.", "substrate": {"formula": "Si", "space_group": "Fd-3m", "lattice_lengths_A": [5.431, 5.431, 5.431], "face": "(110)", "cells_in_the_ending": 1, "outer_planes_before_relaxing": "Si₂, Si₂ at 1.9 Å", "hse06_gap_eV": 1.12, "r2scan_rvv10_gap_without_spin_orbit_coupling_eV": 0.72, "spin_orbit_coupling_included": false, "bare_ionisation_energy_eV": 5.51, "bare_electron_affinity_eV": 4.39}, "film": {"formula": "HfSe3", "space_group": "P2_1/m", "lattice_lengths_A": [5.377, 3.723, 9.495], "face": "(001)", "cells_in_the_ending": 1, "outer_planes_before_relaxing": "Se₂, Hf at 1.6 Å, Se at 2.6 Å", "on_the_relaxed_bare_face": "each element's outermost atom lies at a depth of 0.0 Å for Se and 1.6 Å for Hf", "note": "The lattice lengths are the unstrained crystal's, and the bare levels the strained film's.", "hse06_gap_eV": 0.83, "r2scan_rvv10_gap_without_spin_orbit_coupling_eV": 0.45, "spin_orbit_coupling_included": true, "bare_ionisation_energy_eV": 5.73, "bare_electron_affinity_eV": 4.9}, "fit": "1 cell of HfSe₃(001) on 1 of Si(110), with [010] along [1-10], in 20.9 Å² and 50 atoms; the film is strained by +3.1% and +1.0% in the plane and −1.0% along its normal", "values": {"valence_offset_eV": -0.22, "conduction_offset_eV": -0.51, "work_of_separation_J_per_m2": 1.73, "shortest_distance_across_A": 2.24, "interface_dipole_eV": -0.01, "alignment": "staggered (type II), with the lower conduction edge in HfSe₃ and the higher valence edge in Si"}, "standard_errors": {}, "definitions": {"valence_offset_eV": "The film's valence edge less the substrate's.", "conduction_offset_eV": "The film's conduction edge less the substrate's.", "work_of_separation_J_per_m2": "The energy to part the interface into two relaxed slabs, with the film still strained.", "shortest_distance_across_A": "The shortest distance between an atom of the substrate and one of the film.", "interface_dipole_eV": "How far joining raises the film's levels against the substrate's, from where a common vacuum level puts them."}, "search": ["the learned potential PET-MAD, with D3's dispersion, relaxed 32 placings, and has a work of separation of 1.77 J/m² for this one", "Si ends, before relaxing and in one cell of its face, in Si₂, Si₂ at 1.9 Å", "HfSe₃ ends, before relaxing and in one cell of its face, in Se₂, Hf at 1.6 Å, Se at 2.6 Å", "the far face of Si, away from the interface, is capped with hydrogen, which the count of atoms includes"], "other_endings": [], "bonding": "shortest distance across 2.24 Å (Se–Si, the film's atom first); contacts within 1.17 times their covalent radii and 0.7 Å of both atoms' shortest: Se–Si 9.6 per nm² at 2.24–2.36 Å", "structure": {"cell_A": [[3.84, 0.0, 0.0], [0.0, 5.431, 0.0], [0.0, 0.0, 64.0]], "symbols": "Si Si Si Si Si Si Si Si Si Si Si Si Si Si Si Si Si Si Si Si Si Si Si Si H H Se Se Hf Se Se Hf Se Se Se Se Hf Se Se Hf Se Se Se Se Hf Se Se Hf Se Se", "substrate_atoms": 26, "positions_from_the_learned_potential_A": [[0.01, 1.35, 8.64], [1.93, 0.02, 8.64], [1.93, 4.08, 10.54], [0.01, 2.72, 10.54], [0.0, 1.36, 12.45], [1.92, 0.0, 12.45], [1.92, 4.07, 14.36], [0.0, 2.72, 14.36], [0.0, 1.36, 16.28], [1.92, 0.0, 16.28], [1.92, 4.07, 18.2], [0.0, 2.72, 18.2], [0.0, 1.36, 20.12], [1.92, 0.0, 20.12], [1.92, 4.07, 22.04], [0.0, 2.72, 22.04], [0.0, 1.36, 23.96], [1.92, 0.0, 23.96], [1.92, 4.05, 25.85], [3.84, 2.7, 25.91], [3.84, 1.33, 27.86], [1.91, 0.01, 27.71], [1.92, 4.05, 29.56], [3.84, 2.78, 29.74], [0.01, 2.22, 7.42], [1.93, 4.58, 7.42], [1.91, 4.5, 56.57], [1.93, 2.15, 56.58], [3.84, 3.33, 54.99], [3.84, 0.61, 54.01], [1.92, 3.32, 53.06], [1.92, 0.6, 52.08], [3.84, 1.77, 50.49], [0.0, 4.87, 50.48], [1.91, 3.25, 47.25], [1.93, 0.91, 47.25], [3.84, 2.08, 45.66], [3.84, 4.79, 44.69], [1.92, 2.08, 43.73], [1.92, 4.79, 42.76], [3.84, 0.53, 41.17], [0.0, 3.63, 41.16], [1.91, 2.01, 37.93], [1.93, 5.1, 37.93], [3.84, 0.83, 36.34], [3.84, 3.6, 35.3], [1.92, 0.89, 34.43], [1.92, 3.75, 33.39], [1.92, 5.35, 31.37], [3.84, 2.39, 32.06]], "relaxed_positions_A": [[0.01, 1.35, 8.64], [1.93, 0.02, 8.64], [1.93, 4.08, 10.54], [0.01, 2.72, 10.54], [0.0, 1.36, 12.45], [1.92, 0.0, 12.45], [1.92, 4.07, 14.36], [0.0, 2.72, 14.36], [0.0, 1.36, 16.28], [1.92, 0.0, 16.28], [1.92, 4.07, 18.2], [0.0, 2.72, 18.2], [0.0, 1.36, 20.12], [1.92, 0.0, 20.12], [1.92, 4.07, 22.04], [0.0, 2.72, 22.04], [0.0, 1.36, 23.96], [1.92, 0.0, 23.96], [1.92, 4.05, 25.85], [3.84, 2.7, 25.92], [3.84, 1.33, 27.86], [1.92, 0.0, 27.72], [1.92, 4.05, 29.57], [3.84, 2.77, 29.73], [0.01, 2.22, 7.42], [1.93, 4.58, 7.42], [1.91, 4.55, 56.57], [1.93, 2.2, 56.58], [3.84, 3.37, 55.0], [3.84, 0.65, 54.02], [1.92, 3.36, 53.06], [1.92, 0.65, 52.08], [3.84, 1.82, 50.5], [0.0, 4.91, 50.48], [1.91, 3.29, 47.26], [1.93, 0.96, 47.26], [3.84, 2.12, 45.66], [3.84, 4.84, 44.69], [1.92, 2.12, 43.73], [1.92, 4.83, 42.76], [3.84, 0.57, 41.17], [0.0, 3.67, 41.16], [1.91, 2.05, 37.93], [1.93, 5.14, 37.93], [3.84, 0.88, 36.34], [3.84, 3.63, 35.33], [1.92, 0.92, 34.43], [1.92, 3.75, 33.4], [1.92, 5.37, 31.38], [3.84, 2.41, 32.07]], "largest_force_eV_per_A": 0.036}, "notes_on_the_results": {"warnings": ["Alone, the slab of Si has states deep in its gap, as a face that isn't fully reconstructed does. Its bare levels, the dipole and the work may therefore be far from a real surface's, and so may the line-up where the crystals hardly bond.", "The joined cell has rearranged, moving an atom of Se in HfSe₃ by 2.1 Å, and another search could end elsewhere.", "The crystals have begun to react or mix, and the values include that. These atoms have lost at least half of their shortest bonds to their own crystal, and are bonded to the other: 2 Se of HfSe₃ (from Se to Si)."]}, "run_times": ["structure search with the learned potential PET-MAD and D3 (50 atoms): 103 s on 16 vCPUs (Intel Xeon).", "r²SCAN+rVV10 potentials and edges of a bulk crystal in our DFT code, 2 runs (2 to 8 atoms): 5 to 6 s each on 16 vCPUs (AMD EPYC, Intel Xeon).", "HSE06 band edges of a bulk crystal in our DFT code, 2 runs (2 to 8 atoms): 6 to 15 s each on 16 vCPUs (AMD EPYC, Intel Xeon).", "r²SCAN+rVV10 relaxation of a slab in our DFT code, 3 runs (24 to 50 atoms): 46 to 71 s each on 16 vCPUs (AMD EPYC, Intel Xeon).", "r²SCAN+rVV10 single point of a slab in our DFT code, 3 runs (24 to 50 atoms): 7 to 61 s each on 16 vCPUs (AMD EPYC, Intel Xeon)."]}